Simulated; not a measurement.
{"formula": "ZnBiP14", "space_group": "Pnma", "property": "Bader charges", "method": {"name": "r²SCAN, with Bader's analysis of the density", "program": "our DFT code", "known_error": "In our tests on over 100 crystals, our DFT code's and VASP's mean charges of an element differed by 0.01 e in the median, and by about 0.3 e at most, in perchlorates, where our DFT code's match a calculation with all the electrons."}, "notes": ["Sites are numbered by element in the order of the structure's list, and are given only where an element's atoms differ by 0.05 e or more.", "A Bader charge is not an oxidation state: in a salt it's usually smaller, and in an alloy it also counts how the atoms share the space.", "Our own script averages the atoms' charges, and gives any maximum of the density on a bond between two like atoms of a non-metal or metalloid to those atoms.", "Electrons between the atoms, as in an electride, count as an atom's unless the density has a maximum there.", "The values leave out spin–orbit coupling."], "values": {"mean_charges_e": {"Zn": 0.69, "Bi": 0.79, "P": -0.11}, "charges_of_unlike_sites_e": {"P1": -0.32, "P2": -0.05, "P3": -0.29, "P4": -0.03, "P5": -0.06, "P6": -0.01, "P7": -0.01, "P8": -0.3, "P9": -0.02}, "mean_basin_volumes_Å3": {"Zn": 15.5, "Bi": 29.0, "P": 21.1}}, "structure": {"cell": {"a": 12.903, "b": 9.738, "c": 10.823}, "sites": [["Zn", "4c", 0.1751, 0.25, 0.0049], ["Bi", "4c", 0.3433, 0.25, 0.4216], ["P", "4c", 0.0369, 0.25, 0.1629], ["P", "4c", 0.0921, 0.25, 0.6091], ["P", "4c", 0.3173, 0.25, 0.1509], ["P", "4c", 0.4466, 0.25, 0.7772], ["P", "8d", 0.0303, 0.5767, 0.1482], ["P", "8d", 0.0606, 0.0803, 0.2938], ["P", "8d", 0.0861, 0.5793, 0.5875], ["P", "8d", 0.1382, 0.0519, 0.876], ["P", "8d", 0.1839, 0.0772, 0.6808]], "relaxed_in": "r²SCAN", "starting_structure": "a guess, made by putting other elements into another crystal's structure, and relaxing or resizing it with learned potentials"}, "ground_state": {"method": "r²SCAN", "program": "our DFT code", "energy_above_hull_meV_per_atom": 46, "magnetic_order": "none"}, "notes_on_the_results": {"notes": ["The remaining notes are on the crystal's structure and ground state.", "The ground state's Fermi level lies about 0.4 eV above a gap of about 1.2 eV, with 4 electrons between them for every 64 atoms."]}, "run_times": {"this_property": ["Our DFT code, r²SCAN single point with Bader charges (64 atoms, 72 k-points): 75 s on 16 vCPUs (AMD EPYC)."]}}